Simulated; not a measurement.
{"formula": "Cs3ScAs2", "space_group": "Ibam", "property": "orbital make-up of the electronic states", "method": {"name": "r²SCAN+rVV10, with Löwdin's projections of the states", "program": "our DFT code", "known_error": "In our tests on 61 crystals, our DFT code and VASP agreed within 0.05 eV on a centre and 1 point on a share nine times in ten, but another choice of orbitals often changes a share by 10 to 60% of itself, and typically moves a centre by 0.1 eV, or by 0.3 for an early metal's d and 0.7 for a metal's p."}, "notes": ["Our DFT code projects the states on free atoms' orbitals, made orthogonal by Löwdin's method, and our own script averages over energy, so counts and shares are approximate.", "A shell's centre is the mean energy of the middle 80% of its filled states, over all its element's atoms, and its marks are the means around their 10% and 90% points. Its count includes its share of the bonds, so a formally empty shell has one too.", "Energies are from the valence-band top, and states are counted down to −17 eV. A shell may have gaps between its marks, so its centre is a mean and needn't be a level. Weight in a distant band can pull a mark far out, and the centre too.", "The shares of the highest filled and the lowest empty state are means over any states that are degenerate with them. Those within 0.3 eV can differ, since a flatter band nearby can outweigh that state.", "The empty d shell of Cs isn't projected on, so the other atoms' shares take in part of that weight.", "The d shell of Sc is wide enough to take in part of the neighbours' states, so its weight in the filled states can be too high.", "These states are calculated without spin–orbit coupling, which would split Cs 5p."], "caution": "Some of these results are doubtful; see the notes after them.", "structure": {"cell": {"a": 8.489, "b": 15.718, "c": 7.117}, "sites": [["Cs", "4a", 0, 0, 0.25], ["Cs", "8j", 0.228, 0.3173, 0], ["Sc", "4b", 0.5, 0, 0.25], ["As", "8j", 0.172, 0.5887, 0]], "relaxed_in": "r²SCAN+rVV10", "starting_structure": "a guess, made by putting other elements into a known structure and scaling its cell"}, "values": {"filled_shells": {"Cs 5p": {"electrons_per_atom": 5.9, "centre_eV": -9.84, "lower_mark_eV": -10.5, "upper_mark_eV": -9.2}, "Sc 3d": {"electrons_per_atom": 1.7, "centre_eV": null, "lower_mark_eV": null, "upper_mark_eV": -0.7}, "As 4s": {"electrons_per_atom": 1.7, "centre_eV": -9.18, "lower_mark_eV": -10.4, "upper_mark_eV": -8.7}, "As 4p": {"electrons_per_atom": 4.5, "centre_eV": -1.1, "lower_mark_eV": -2.0, "upper_mark_eV": -0.6}}, "shares_within_0.3_eV_of_the_valence_band_top_percent": {"As 4p": 88, "Sc 3d": 3, "the rest": 8}, "shares_within_0.3_eV_of_the_conduction_band_bottom_percent": {"Sc 3d": 15, "As 4s": 8, "As 4p": 3, "the rest": 73}, "shares_of_the_highest_filled_state_percent": {"As 4p": 92, "Sc 3d": 1, "the rest": 7}, "shares_of_the_lowest_empty_state_percent": {"As 4s": 12, "Sc 3d": 9, "As 4p": 2, "the rest": 77}}, "ground_state": {"method": "r²SCAN+rVV10", "program": "our DFT code", "energy_above_hull_meV_per_atom": 0, "magnetic_order": "none"}, "notes_on_the_results": {"notes": ["Part of Sc 3d lies far down, among the s bands, which pull its lower mark down to −6.0 eV, and can pull its centre too, which comes out at −1.23 eV, so neither is given as a value.", "The highest energy at which Cs 5p holds most of the states is −9.16 eV, with no empty range between that and the next filled states.", "The rest of the states lies in shells that aren't named, such as most elements' outer s, or in no orbital, as between the atoms. At the conduction-band bottom it is so large that the named shells are a poor description. Most metals' empty p shells aren't projected on, so their neighbours' counts and shares take in part of that weight.", "The remaining notes are on the crystal's structure and ground state.", "At its size, the gap in r²SCAN+rVV10 is typically 20 to 40% too narrow, by our tests, and can be under half the real one."]}, "run_times": {"this_property": ["Our DFT code, r²SCAN+rVV10 single point with density of states (12 atoms, 5×5×5 k-mesh, 9×9×9 k-mesh for the density of states): 64 s on 16 vCPUs (Intel Xeon)."]}}